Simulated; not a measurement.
{"material": "I-4 Ni₃P(110) on I-42m Cu₂ZnSiTe₄(001)", "family": "metals on semiconductors and insulators", "design": {"substrate": "Cu2ZnSiTe4", "film": "Ni3P", "fit": 1}, "method": "One abrupt interface between two stoichiometric slabs in vacuum, at 0 K, with the film strained to the substrate. Indices are on the axes of each space group's standard setting. Each crystal was relaxed beforehand in r²SCAN+rVV10 in VASP. The learned potential PET-MAD ranked its faces and endings, and with D3 chose the arrangement, and but for magnetic metals and some other magnets set the film's thinning and inner displacements and each slab's far face, which DFT holds as they are. r²SCAN+rVV10 in our DFT code (PAW, 480 eV, dipole correction) relaxed up to 6 Å on each side of the interface, and the same atoms of each slab alone, for up to three pairs of endings. The values are those of the pair with the highest work of separation less the cost of its two cuts, which is the potential's less what the bare slabs gain in DFT. Band edges are those of the unstrained bulk crystals in HSE06, plus any spin–orbit shift from r²SCAN in VASP, lined up by the atoms' potentials in each slab's middle, and followed to the interface along any field there.", "check_against_measurements": {"summary": "The barriers were compared with published measurements on 249 pairs, whatever face was measured and with a pair's two barriers related by its measured gap, and were 0.45 eV off for electrons and 0.53 for holes (root mean square), with the largest misses on wide gaps. Their differences between two substrates under one metal beat predicting none, though for electrons only narrowly without the gaps of over 5 eV, but those between two metals on one substrate didn't: they were 0.44 eV off against 0.38, though 70% of those measured at 0.2 eV or more had the right sign. The works were compared with those of 62 pairs, mostly from liquid drops on ceramics or glass and then raised by 28% (the median by which the solid metals' calculated surface energies exceed their liquids' measured surface tensions), and were 0.76 J/m² too high on average, most of all on nitrides, SiC and diamond, and their differences were worse than predicting none (1.04 against 0.54 J/m²). The dipole is unchecked. Where two metals' barriers were calculated to differ by 0.65 eV or more, the measured difference was typically a third of that, so a ranking of metals is the calculation's, and may not hold in real contacts. The 25 electron barriers that were calculated at 0.6 eV or less, with 1.5 eV or more for holes, were 0.5 eV too low on average. About a fifth of the library was added after this comparison: most of its magnets, ordered alloys and semimetals, every crystal of over 24 atoms, and those with Pr, Nd or a noble gas. Eleven electron barriers with those metals, seven of them Cr's, were then 0.77 eV off, or 0.43 without Cr on BN, which was 2.2 eV too low. Three more were stopped unfinished.", "properties": {"electron barrier": {"bar": "missed, with an error in a change of substrate of 0.63 eV, against a bar of 0.40 and 1.31 for predicting no change", "least_change_taken_as_resolved": "0.65 eV"}, "hole barrier": {"bar": "missed, with an error in a change of substrate of 0.80 eV, against a bar of 0.40 and 1.71 for predicting no change", "least_change_taken_as_resolved": "0.8 eV"}}, "failed": {"a barrier's change between two metals on one substrate": "an error of 0.44 eV, against a bar of 0.40 and 0.38 for predicting no change", "work of separation": "an error in a change of 1.04 J/m², against a bar of 0.45 and 0.54 for predicting no change"}}, "warnings": ["Nothing tests how far the two crystals would react in time, or whether this interface could be grown. Other faces, endings or oxygen contents can give very different values."], "caution": "Some of these results are doubtful; see the notes after them.", "substrate": {"formula": "Cu2ZnSiTe4", "space_group": "I-42m", "lattice_lengths_A": [5.952, 5.952, 11.845], "face": "(001)", "cells_in_the_ending": 1, "outer_planes_before_relaxing": "Cu, Te₂ at 1.4 Å, ZnSi at 3.0 Å (the cut goes through a plane of Cu₂, and leaves it partly filled, with Cu)", "on_the_relaxed_bare_face": "each element's outermost atom lies at a depth of 0.0 Å for Cu, 0.2 Å for Te, 1.7 Å for Zn and 1.8 Å for Si", "hse06_gap_eV": 0.88, "r2scan_rvv10_gap_without_spin_orbit_coupling_eV": 0.5, "spin_orbit_coupling_included": true, "bare_ionisation_energy_eV": 4.71, "bare_electron_affinity_eV": 3.83}, "film": {"formula": "Ni3P", "space_group": "I-4", "lattice_lengths_A": [8.844, 8.844, 4.317], "face": "(110)", "cells_in_the_ending": 1, "outer_planes_before_relaxing": "Ni₂, NiP at 0.4 Å, P at 1.0 Å, Ni at 1.3 Å", "on_the_relaxed_bare_face": "each element's outermost atom lies at a depth of 0.0 Å for Ni and 0.1 Å for P", "note": "The lattice lengths are the unstrained crystal's, and the bare levels the strained film's.", "bare_work_function_eV": 4.89}, "fit": "4 cells of Ni₃P(110) on 3 of Cu₂ZnSiTe₄(001), with [001] along [110], in 106.3 Å² and 224 atoms; the film is strained by +0.9% and −2.5% in the plane and +1.2% along its normal", "values": {"electron_barrier_eV": 0.34, "hole_barrier_eV": 0.54, "work_of_separation_J_per_m2": 1.16, "shortest_distance_across_A": 2.33, "interface_dipole_eV": 0.71}, "standard_errors": {}, "definitions": {"electron_barrier_eV": "The substrate's conduction edge less the Fermi level.", "hole_barrier_eV": "The Fermi level less the substrate's valence edge.", "work_of_separation_J_per_m2": "The energy to part the interface into two relaxed slabs, with the film still strained.", "shortest_distance_across_A": "The shortest distance between an atom of the substrate and one of the film.", "interface_dipole_eV": "How far joining raises the film's levels against the substrate's, from where a common vacuum level puts them."}, "search": ["the learned potential PET-MAD, with D3's dispersion, relaxed 32 placings, and has a work of separation of 1.27 J/m² for this one", "Cu₂ZnSiTe₄ ends, before relaxing and in one cell of its face, in Cu, Te₂ at 1.4 Å, ZnSi at 3.0 Å (the cut goes through a plane of Cu₂, and leaves it partly filled, with Cu)", "Ni₃P ends, before relaxing and in one cell of its face, in Ni₂, NiP at 0.4 Å, P at 1.0 Å, Ni at 1.3 Å"], "other_endings": [], "bonding": "shortest distance across 2.33 Å (P–Cu, the film's atom first); contacts within 1.17 times their covalent radii and 0.7 Å of both atoms' shortest: P–Cu 2.8 per nm² at 2.33–2.34 Å, Ni–Cu 10.4 per nm² at 2.45–2.98 Å, Ni–Te 6.6 per nm² at 2.55–2.71 Å", "structure": {"cell_A": [[5.952, 5.952, 0.0], [-11.904, 5.952, 0.0], [0.0, 0.0, 48.0]], "symbols": "Cu Te Te Zn Si Te Te Cu Cu Te Te Zn Si Te Te Cu Cu Te Te Zn Si Te Te Cu Cu Te Te Zn Si Te Te Cu Cu Te Te Zn Si Te Te Cu Cu Te Te Zn Si Te Te Cu Cu Te Te Zn Si Te Te Cu Cu Te Te Zn Si Te Te Cu Cu Te Te Zn Si Te Te Cu Cu Te Te Zn Si Te Te Cu Cu Te Te Zn Si Te Te Cu Cu Te Te Zn Si Te Te Cu Ni Ni P Ni P Ni Ni Ni Ni Ni Ni P Ni P Ni Ni Ni Ni P Ni P Ni Ni Ni Ni Ni Ni P Ni P Ni Ni Ni Ni P Ni P Ni Ni Ni Ni Ni Ni P Ni P Ni Ni Ni Ni P Ni P Ni Ni Ni Ni Ni Ni P Ni P Ni Ni Ni Ni P Ni P Ni Ni Ni Ni Ni Ni P Ni P Ni Ni Ni Ni P Ni P Ni Ni Ni Ni Ni Ni P Ni P Ni Ni Ni Ni P Ni P Ni Ni Ni Ni Ni Ni P Ni P Ni Ni Ni Ni P Ni P Ni Ni Ni Ni Ni Ni P Ni P Ni Ni", "substrate_atoms": 96, "positions_from_the_learned_potential_A": [[-8.94, 5.99, 6.76], [-4.73, 10.31, 6.89], [-1.2, 7.56, 6.89], [-2.98, 8.92, 8.39], [-5.96, 5.95, 8.47], [-7.42, 4.51, 9.99], [-4.49, 7.39, 9.99], [-0.0, 8.93, 11.42], [-8.93, 5.95, 11.42], [-1.54, 7.49, 12.85], [-4.42, 10.37, 12.85], [-5.95, 5.95, 14.38], [-2.98, 8.93, 14.38], [-4.42, 7.49, 15.92], [-7.49, 4.42, 15.92], [-8.93, 5.95, 17.34], [-0.0, 8.93, 17.34], [-4.51, 10.46, 18.77], [-1.44, 7.39, 18.77], [-2.98, 8.93, 20.3], [-5.95, 5.95, 20.3], [-7.39, 4.51, 21.84], [-4.51, 7.39, 21.84], [-0.0, 8.93, 23.27], [-8.93, 5.95, 23.27], [-1.55, 7.5, 24.66], [-4.44, 10.41, 24.71], [-5.9, 6.02, 26.11], [-2.96, 8.97, 26.19], [-4.21, 7.33, 27.65], [-7.52, 4.59, 27.62], [-6.32, 8.29, 28.92], [2.96, 5.99, 6.76], [1.22, 4.36, 6.89], [-7.15, 7.56, 6.89], [-8.93, 8.92, 8.39], [5.95, 5.95, 8.47], [4.49, 4.51, 9.99], [-10.44, 7.39, 9.99], [-5.95, 8.93, 11.42], [2.98, 5.95, 11.42], [-7.49, 7.49, 12.85], [1.54, 4.42, 12.85], [5.95, 5.95, 14.38], [2.98, 2.98, 14.38], [1.54, 1.54, 15.92], [4.42, 4.42, 15.92], [2.98, 5.95, 17.34], [-5.95, 8.93, 17.34], [1.44, 4.51, 18.77], [-7.39, 7.39, 18.77], [2.98, 2.98, 20.3], [-5.95, 11.9, 20.3], [-7.39, 10.46, 21.84], [1.44, 1.44, 21.84], [-5.95, 8.93, 23.27], [2.98, 5.95, 23.27], [-7.51, 7.55, 24.7], [1.53, 4.39, 24.75], [-11.8, 6.0, 26.37], [-8.84, 9.01, 26.34], [-10.01, 7.36, 27.97], [-7.33, 10.41, 27.94], [0.04, 3.05, 28.53], [-2.99, 5.99, 6.76], [-4.73, 4.36, 6.89], [-1.2, 1.61, 6.89], [-2.98, 2.97, 8.39], [-0.0, 5.95, 8.47], [-1.46, 4.51, 9.99], [1.46, 7.39, 9.99], [-0.0, 2.98, 11.42], [-2.98, 5.95, 11.42], [-1.54, 1.54, 12.85], [-4.42, 4.42, 12.85], [-0.0, 5.95, 14.38], [-2.98, 2.98, 14.38], [1.54, 7.49, 15.92], [-1.54, 4.42, 15.92], [-2.98, 5.95, 17.34], [-0.0, 2.98, 17.34], [-4.51, 4.51, 18.77], [-1.44, 1.44, 18.77], [-2.98, 2.98, 20.3], [-0.0, 5.95, 20.3], [-1.44, 4.51, 21.84], [1.44, 7.39, 21.84], [-0.0, 2.98, 23.27], [-2.98, 5.95, 23.27], [-1.49, 1.5, 24.76], [-4.42, 4.39, 24.65], [-0.12, 5.89, 26.2], [-3.1, 2.87, 26.21], [1.51, 7.22, 27.73], [-1.85, 4.47, 27.73], [-5.94, 3.0, 28.78], [3.05, 3.39, 41.24], [-6.45, 8.28, 41.23], [-6.9, 10.36, 41.07], [-5.52, 5.91, 40.96], [-7.41, 4.83, 40.65], [-7.94, 6.9, 40.13], [2.09, 2.73, 39.15], [-7.42, 9.23, 39.11], [-5.74, 7.54, 38.8], [-6.33, 5.16, 38.66], [-8.2, 7.08, 37.77], [4.53, 4.61, 37.42], [2.75, 3.44, 36.82], [-7.71, 5.15, 36.9], [-6.83, 8.6, 36.5], [-5.76, 6.21, 36.45], [4.62, 4.74, 35.14], [-7.87, 6.68, 35.14], [-8.34, 8.76, 34.71], [-7.11, 4.35, 34.79], [-5.93, 6.13, 34.14], [-6.42, 8.28, 33.83], [3.57, 4.19, 32.94], [-8.94, 7.74, 32.83], [-7.28, 6.07, 32.43], [-4.84, 6.67, 32.36], [-6.74, 8.54, 31.48], [3.08, 3.12, 31.06], [4.19, 5.0, 30.45], [-6.26, 6.59, 30.53], [-8.32, 7.15, 30.11], [-7.3, 4.63, 30.17], [-2.9, 6.37, 41.24], [-0.5, 5.31, 41.23], [-0.94, 7.39, 41.07], [0.43, 2.93, 40.96], [-1.46, 1.86, 40.65], [-1.99, 3.92, 40.13], [-3.86, 5.71, 39.15], [-1.47, 6.26, 39.11], [0.21, 4.57, 38.8], [-0.38, 2.18, 38.66], [-2.24, 4.11, 37.77], [-1.42, 7.59, 37.42], [-3.21, 6.41, 36.82], [-1.75, 2.18, 36.9], [-0.88, 5.63, 36.5], [0.19, 3.23, 36.45], [-1.34, 7.72, 35.15], [-1.92, 3.71, 35.16], [-2.39, 5.79, 34.71], [-1.14, 1.37, 34.79], [0.03, 3.15, 34.2], [-0.46, 5.29, 33.85], [-2.41, 7.18, 32.96], [-3.0, 4.78, 32.82], [-1.34, 3.09, 32.55], [1.14, 3.64, 32.44], [-0.76, 5.67, 31.49], [-2.87, 6.1, 31.03], [-1.74, 7.96, 30.61], [-0.26, 3.71, 30.72], [-2.32, 4.14, 30.24], [-1.29, 1.73, 30.37], [0.08, 0.42, 41.24], [-9.42, 5.31, 41.23], [-9.87, 7.39, 41.07], [-2.55, 8.89, 40.96], [-4.44, 7.81, 40.65], [-4.96, 9.88, 40.13], [5.07, 5.71, 39.15], [-10.4, 6.26, 39.11], [-8.72, 4.57, 38.8], [-3.36, 8.14, 38.66], [-5.22, 10.06, 37.77], [1.55, 1.63, 37.42], [-0.23, 0.46, 36.82], [-4.73, 8.13, 36.9], [-9.81, 5.63, 36.5], [-2.79, 9.19, 36.45], [1.64, 1.76, 35.14], [-4.89, 9.65, 35.15], [-11.31, 5.79, 34.71], [-4.14, 7.32, 34.77], [-2.94, 9.1, 34.18], [-9.39, 5.3, 33.83], [0.59, 1.22, 32.94], [-5.96, 10.71, 32.85], [-4.3, 9.02, 32.5], [-1.85, 9.66, 32.41], [-9.65, 5.63, 31.45], [0.12, 0.15, 31.05], [1.22, 2.03, 30.48], [-3.26, 9.59, 30.65], [-5.31, 10.08, 30.36], [-4.25, 7.63, 30.18], [-5.88, 3.39, 41.24], [-3.47, 2.33, 41.23], [-3.92, 4.41, 41.07], [3.41, 5.91, 40.96], [1.52, 4.83, 40.65], [0.99, 6.9, 40.13], [-0.88, 8.68, 39.15], [-4.44, 3.28, 39.11], [-2.76, 1.59, 38.8], [2.6, 5.16, 38.66], [0.73, 7.08, 37.77], [-4.4, 4.61, 37.42], [-6.18, 3.44, 36.82], [1.22, 5.15, 36.9], [-3.86, 2.65, 36.5], [3.16, 6.21, 36.45], [-4.3, 4.75, 35.15], [1.05, 6.68, 35.16], [-5.37, 2.82, 34.73], [1.84, 4.34, 34.78], [3.0, 6.13, 34.2], [-3.44, 2.32, 33.87], [-5.37, 4.21, 32.98], [-0.02, 7.75, 32.86], [1.64, 6.07, 32.53], [4.12, 6.59, 32.44], [-3.7, 2.66, 31.51], [-5.84, 3.12, 31.1], [-4.77, 4.97, 30.58], [2.74, 6.64, 30.69], [0.7, 7.11, 30.27], [1.68, 4.7, 30.34]], "relaxed_positions_A": [[-8.94, 5.99, 6.76], [-4.73, 10.31, 6.89], [-1.2, 7.56, 6.89], [-2.98, 8.92, 8.39], [-5.96, 5.95, 8.47], [-7.42, 4.51, 9.99], [-4.49, 7.39, 9.99], [0.0, 8.93, 11.42], [-8.93, 5.95, 11.42], [-1.54, 7.49, 12.85], [-4.42, 10.37, 12.85], [-5.95, 5.95, 14.38], [-2.98, 8.93, 14.38], [-4.42, 7.49, 15.92], [-7.49, 4.42, 15.92], [-8.93, 5.95, 17.34], [0.0, 8.93, 17.34], [-4.51, 10.46, 18.77], [-1.44, 7.39, 18.77], [-2.98, 8.93, 20.3], [-5.95, 5.95, 20.3], [-7.39, 4.51, 21.84], [-4.51, 7.39, 21.84], [0.0, 8.93, 23.27], [-8.93, 5.95, 23.27], [-1.55, 7.49, 24.64], [-4.46, 10.42, 24.69], [-5.91, 6.03, 26.09], [-2.98, 8.95, 26.17], [-4.19, 7.28, 27.65], [-7.5, 4.56, 27.59], [-6.31, 8.3, 28.93], [2.96, 5.99, 6.76], [1.22, 4.36, 6.89], [-7.15, 7.56, 6.89], [-8.93, 8.92, 8.39], [5.95, 5.95, 8.47], [4.49, 4.51, 9.99], [-10.44, 7.39, 9.99], [-5.95, 8.93, 11.42], [2.98, 5.95, 11.42], [-7.49, 7.49, 12.85], [1.54, 4.42, 12.85], [5.95, 5.95, 14.38], [2.98, 2.98, 14.38], [1.54, 1.54, 15.92], [4.42, 4.42, 15.92], [2.98, 5.95, 17.34], [-5.95, 8.93, 17.34], [1.44, 4.51, 18.77], [-7.39, 7.39, 18.77], [2.98, 2.98, 20.3], [-5.95, 11.9, 20.3], [-7.39, 10.46, 21.84], [1.44, 1.44, 21.84], [-5.95, 8.93, 23.27], [2.98, 5.95, 23.27], [-7.51, 7.56, 24.67], [1.52, 4.4, 24.73], [-11.79, 6.01, 26.39], [-8.85, 9.02, 26.34], [-9.96, 7.34, 27.99], [-7.31, 10.4, 27.96], [0.04, 2.95, 28.56], [-2.99, 5.99, 6.76], [-4.73, 4.36, 6.89], [-1.2, 1.61, 6.89], [-2.98, 2.97, 8.39], [-0.0, 5.95, 8.47], [-1.46, 4.51, 9.99], [1.46, 7.39, 9.99], [0.0, 2.98, 11.42], [-2.98, 5.95, 11.42], [-1.54, 1.54, 12.85], [-4.42, 4.42, 12.85], [0.0, 5.95, 14.38], [-2.98, 2.98, 14.38], [1.54, 7.49, 15.92], [-1.54, 4.42, 15.92], [-2.98, 5.95, 17.34], [0.0, 2.98, 17.34], [-4.51, 4.51, 18.77], [-1.44, 1.44, 18.77], [-2.98, 2.98, 20.3], [0.0, 5.95, 20.3], [-1.44, 4.51, 21.84], [1.44, 7.39, 21.84], [0.0, 2.98, 23.27], [-2.98, 5.95, 23.27], [-1.49, 1.49, 24.75], [-4.42, 4.4, 24.63], [-0.15, 5.88, 26.2], [-3.13, 2.84, 26.2], [1.49, 7.18, 27.76], [-1.81, 4.39, 27.75], [-5.98, 2.97, 28.78], [3.06, 3.4, 41.28], [-6.44, 8.29, 41.26], [-6.89, 10.37, 41.1], [-5.51, 5.92, 41.0], [-7.4, 4.84, 40.68], [-7.93, 6.91, 40.17], [2.1, 2.74, 39.19], [-7.41, 9.24, 39.15], [-5.73, 7.55, 38.84], [-6.32, 5.17, 38.7], [-8.19, 7.09, 37.8], [4.54, 4.62, 37.46], [2.76, 3.44, 36.86], [-7.7, 5.16, 36.94], [-6.83, 8.61, 36.54], [-5.76, 6.22, 36.49], [4.63, 4.75, 35.16], [-7.86, 6.68, 35.16], [-8.33, 8.78, 34.73], [-7.1, 4.36, 34.81], [-5.92, 6.14, 34.17], [-6.41, 8.29, 33.85], [3.59, 4.2, 32.95], [-8.92, 7.74, 32.84], [-7.27, 6.08, 32.43], [-4.84, 6.69, 32.38], [-6.73, 8.53, 31.49], [3.08, 3.15, 31.07], [4.2, 5.01, 30.47], [-6.25, 6.58, 30.53], [-8.31, 7.17, 30.14], [-7.29, 4.61, 30.16], [-2.89, 6.38, 41.28], [-0.49, 5.32, 41.26], [-0.94, 7.4, 41.1], [0.44, 2.94, 41.0], [-1.45, 1.86, 40.68], [-1.98, 3.93, 40.17], [-3.85, 5.71, 39.19], [-1.46, 6.27, 39.15], [0.22, 4.58, 38.84], [-0.37, 2.19, 38.7], [-2.24, 4.12, 37.8], [-1.41, 7.59, 37.46], [-3.2, 6.42, 36.86], [-1.75, 2.19, 36.94], [-0.87, 5.64, 36.54], [0.2, 3.24, 36.49], [-1.32, 7.73, 35.17], [-1.91, 3.72, 35.19], [-2.39, 5.81, 34.73], [-1.12, 1.38, 34.81], [0.05, 3.18, 34.23], [-0.46, 5.32, 33.87], [-2.4, 7.2, 32.98], [-2.98, 4.79, 32.84], [-1.33, 3.09, 32.57], [1.15, 3.64, 32.46], [-0.76, 5.69, 31.5], [-2.87, 6.11, 31.04], [-1.75, 7.97, 30.64], [-0.26, 3.7, 30.75], [-2.31, 4.15, 30.27], [-1.3, 1.73, 30.4], [0.08, 0.43, 41.28], [-9.42, 5.32, 41.26], [-9.86, 7.4, 41.1], [-2.54, 8.9, 41.0], [-4.43, 7.82, 40.68], [-4.95, 9.89, 40.17], [5.08, 5.71, 39.19], [-10.39, 6.27, 39.15], [-8.71, 4.58, 38.84], [-3.35, 8.15, 38.7], [-5.21, 10.07, 37.8], [1.56, 1.64, 37.46], [-0.22, 0.47, 36.86], [-4.72, 8.14, 36.94], [-9.8, 5.64, 36.54], [-2.78, 9.19, 36.49], [1.65, 1.78, 35.16], [-4.88, 9.66, 35.17], [-11.31, 5.8, 34.73], [-4.13, 7.32, 34.8], [-2.93, 9.12, 34.19], [-9.38, 5.32, 33.84], [0.61, 1.22, 32.95], [-5.94, 10.71, 32.86], [-4.29, 9.03, 32.5], [-1.85, 9.68, 32.41], [-9.64, 5.63, 31.46], [0.13, 0.16, 31.05], [1.23, 2.03, 30.5], [-3.26, 9.59, 30.62], [-5.33, 10.07, 30.39], [-4.26, 7.62, 30.18], [-5.87, 3.4, 41.28], [-3.46, 2.34, 41.26], [-3.91, 4.42, 41.1], [3.41, 5.92, 41.0], [1.53, 4.84, 40.68], [1.0, 6.91, 40.17], [-0.87, 8.69, 39.19], [-4.44, 3.29, 39.15], [-2.76, 1.6, 38.84], [2.6, 5.17, 38.7], [0.74, 7.09, 37.8], [-4.39, 4.62, 37.46], [-6.17, 3.44, 36.86], [1.23, 5.16, 36.94], [-3.85, 2.66, 36.54], [3.17, 6.22, 36.49], [-4.3, 4.75, 35.17], [1.06, 6.68, 35.19], [-5.36, 2.83, 34.75], [1.86, 4.36, 34.81], [3.02, 6.16, 34.23], [-3.44, 2.34, 33.89], [-5.36, 4.23, 32.99], [-0.01, 7.76, 32.87], [1.65, 6.08, 32.56], [4.13, 6.6, 32.47], [-3.7, 2.69, 31.53], [-5.83, 3.14, 31.11], [-4.75, 4.98, 30.59], [2.74, 6.64, 30.73], [0.7, 7.11, 30.3], [1.66, 4.7, 30.36]], "largest_force_eV_per_A": 0.015}, "notes_on_the_results": {"known_limit": "Against measurements of liquid metals on crystals with a gap, this method's works of separation did worse than predicting no change. They are those of ideal, clean faces, and can be many times the measured ones, above all on diamond, SiC and nitrides. Our DFT code often warns that a k-mesh, which is shifted off Γ, lacks the crystal's symmetry. For 107 bulk crystals with that warning, the HSE06 gaps were within 0.1 eV of VASP's. Its effect on the slabs is untested. ", "warnings": ["Cu₂ZnSiTe₄'s bare levels, and so the dipole, are those of its partly filled plane, and may be far from a real surface's. So may the line-up, where the crystals hardly bond.", "Alone, the slab of Cu₂ZnSiTe₄ has rearranged, moving an atom of Cu by 1.2 Å, much as in the joined cell. Its bare levels are that slab's, and the work is measured against it."]}, "run_times": ["structure search with the learned potential PET-MAD and D3 (224 atoms): 389 s on 16 vCPUs (AMD EPYC).", "r²SCAN+rVV10 potentials and edges of a bulk crystal in our DFT code (8 atoms): 8 s on 16 vCPUs (AMD EPYC).", "HSE06 band edges of a bulk crystal in our DFT code (8 atoms): 17 s on 16 vCPUs (AMD EPYC).", "r²SCAN+rVV10 relaxation of a slab in our DFT code, 3 runs (96 to 224 atoms): 108 to 1,141 s each on 16 vCPUs (AMD EPYC).", "r²SCAN+rVV10 single point of a slab in our DFT code (224 atoms): 655 s on 60 vCPUs (Intel Xeon).", "r²SCAN+rVV10 single point of a slab in our DFT code, 2 runs (96 to 128 atoms): 171 to 257 s each on 16 vCPUs (AMD EPYC)."]}